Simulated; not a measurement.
{"formula": "YAgMo2O8", "space_group": "C2/m", "property": "elastic stiffness", "method": {"name": "r²SCAN, from the stresses under strains of about 1% with the atoms relaxed, at 0 K", "program": "dft", "known_error": "In our tests of r²SCAN on semiconductors and insulators without moments, the bulk modulus was typically 6% from the measured one (167 crystals), and the shear modulus 4%, mostly too high (57)."}, "notes": ["The constants are the independent ones, in Voigt's notation, with x along a and y in the plane of a and b.", "The first three moduli are a polycrystal's, as Hill's means of Reuss's and Voigt's bounds, and they give the sound speeds and the Debye temperature. The hydrostatic bulk modulus is a single crystal's, in the limit of zero pressure. The minimum conductivity is Cahill's estimate of what vibrations alone would carry in the same solid fully disordered, at high temperature, and isn't the crystal's.", "An elastically stable crystal can still have unstable vibrations.", "The remaining notes are on the crystal's structure and ground state.", "r²SCAN puts Cu's and Ag's filled d levels too high, so such a compound's gap is typically 0.8 to 1.5 eV too narrow, and can close."], "values": {"bulk_modulus_GPa": 109, "shear_modulus_GPa": 36.0, "young_modulus_GPa": 97.3, "poisson_ratio": 0.35, "elastically_stable": true, "elastic_constants_GPa": {"C11": 162, "C12": 72.6, "C13": 82.9, "C22": 168, "C23": 86.8, "C33": 178, "C44": 15.5, "C55": 55.9, "C66": 43.4, "C15": 12.0, "C25": 7.6, "C35": 5.8, "C46": 7.4}, "density_g_per_cm3": 5.66, "hydrostatic_bulk_modulus_GPa": 108, "bulk_modulus_bounds_GPa": [108, 110], "shear_modulus_bounds_GPa": [31.4, 40.6], "universal_anisotropy_index": 1.5, "bulk_over_shear_modulus": 3.03, "young_moduli_along_x_y_z_GPa": [114, 117, 117], "linear_compressibilities_along_x_y_z_per_TPa": [3.6, 3.22, 2.42], "longitudinal_sound_speed_km_per_s": 5.27, "transverse_sound_speed_km_per_s": 2.52, "mean_sound_speed_km_per_s": 2.84, "debye_temperature_K": 363, "minimum_lattice_thermal_conductivity_W_per_m_K": 1.1}, "structure": {"cell": {"a": 9.849, "b": 10.728, "c": 7.231, "beta": 127.52}, "sites": [["Ag", "4i", 0.1862, 0, 0.5108], ["Y", "4g", 0, 0.1906, 0], ["Mo", "4h", 0, 0.3301, 0.5], ["Mo", "4i", 0.2979, 0, 0.0311], ["O", "4i", 0.0623, 0, 0.8713], ["O", "4i", 0.4773, 0, 0.6644], ["O", "8j", 0.0477, 0.2323, 0.352], ["O", "8j", 0.1708, 0.3703, 0.0879], ["O", "8j", 0.2243, 0.375, 0.75]], "relaxed_in": "r²SCAN", "starting_structure": "a guess, made by putting other elements into another crystal's structure, and relaxing or resizing it with learned potentials"}, "ground_state": {"method": "r²SCAN", "program": "dft", "energy_above_hull_meV_per_atom": 0, "magnetic_order": "none"}, "run_times": {"this_property": ["r²SCAN relaxation in a fixed cell for the elastic constants, 9 runs (24 atoms, 60 k-points): from 17 s (4 steps) to 66 s (9 steps) on 16 vCPUs, summing to 5.4 min."]}}